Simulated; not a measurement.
{"series": "Ar in conducting borides, oxides and phosphides, between the sites", "what_changes": "the host", "about": "These values are gathered from the members' own records, and the series may have further members that aren't given here. A pair of members is compared in the methods that have both. The methods disagree on it if two put it in opposite orders, each by more than any stated margin, and it's otherwise too close to tell if one is within that margin. Signs are counted likewise. A percentage is null where the mean size is within the margin. Agreement between methods doesn't show that they're right.", "quantities": [{"quantity": "the static solution energy from the guest's element, in eV", "methods_and_checks": ["The guest's element is taken as Ar gas. Calculated in VASP, in an ideal crystal, at r²SCAN's structures, which began from learned potentials' searches. The other methods are single points. We found no sound measurement for this sort of guest and host, so these values are unchecked."], "members": [{"member": "RuO₂", "note": "Its own record lists a doubt.", "r²SCAN": 8.67, "r²SCAN+rVV10": 8.6, "PBEsol": 8.19, "RPBE": 8.38}, {"member": "IrO₂", "r²SCAN": 9.21, "r²SCAN+rVV10": 8.92, "PBEsol": 8.65, "RPBE": 9.37}], "agreement": {"margin": 0.03, "all methods": {"on_each_member's_sign": {"agree": 2, "disagree": 0}, "on_each_pair's_order": {"agree": 1, "disagree": 0}}, "r²SCAN+rVV10 against r²SCAN": {"on_each_member's_sign": {"agree": 2, "disagree": 0}, "on_each_pair's_order": {"agree": 1, "disagree": 0}, "mean_difference": -0.18, "mean_absolute_difference_as_percent_of_the_mean_size": 2.0, "mean_absolute_difference_in_changes_between_members_as_percent_of_their_mean_size": 40.7}, "PBEsol against r²SCAN": {"on_each_member's_sign": {"agree": 2, "disagree": 0}, "on_each_pair's_order": {"agree": 1, "disagree": 0}, "mean_difference": -0.52, "mean_absolute_difference_as_percent_of_the_mean_size": 5.8, "mean_absolute_difference_in_changes_between_members_as_percent_of_their_mean_size": 14.8}, "RPBE against r²SCAN": {"on_each_member's_sign": {"agree": 2, "disagree": 0}, "on_each_pair's_order": {"agree": 1, "disagree": 0}, "mean_difference": -0.065, "mean_absolute_difference_as_percent_of_the_mean_size": 2.5, "mean_absolute_difference_in_changes_between_members_as_percent_of_their_mean_size": 83.3}}}, {"quantity": "the static migration barrier in the easiest direction, in eV", "methods_and_checks": ["Calculated in VASP, in an ideal crystal, at r²SCAN's structures, which began from learned potentials' searches. The other methods are single points. We found no sound measurement for this sort of guest and host, so these values are unchecked."], "members": [{"member": "RuO₂", "note": "With vacancies in equilibrium, r²SCAN has at most about 10^-12 of the guests as interstitials at 400 °C. Its own record lists a doubt.", "r²SCAN+rVV10": 0.51, "PBEsol": 0.57, "RPBE": 1.09}, {"member": "IrO₂", "note": "With vacancies in equilibrium, r²SCAN has at most about 10^-6 of the guests as interstitials at 400 °C. Its own record lists a doubt.", "r²SCAN": 0.23, "r²SCAN+rVV10": 0.23, "PBEsol": 0.25, "RPBE": 0.19}]}, {"quantity": "log₁₀ of a lone interstitial's diffusivity in m²/s, in the fastest direction at 400 °C, by transition-state theory with the guest's own vibrations", "methods_and_checks": ["Calculated in VASP, in an ideal crystal, at r²SCAN's structures, which began from learned potentials' searches. The other methods are single points. We found no sound measurement for this sort of guest and host, so these values are unchecked."], "members": [{"member": "RuO₂", "note": "With vacancies in equilibrium, r²SCAN has at most about 10^-12 of the guests as interstitials at 400 °C. Its own record lists a doubt.", "r²SCAN+rVV10": -11.5, "PBEsol": -12.0, "RPBE": -15.9}, {"member": "IrO₂", "note": "With vacancies in equilibrium, r²SCAN has at most about 10^-6 of the guests as interstitials at 400 °C. Its own record lists a doubt.", "r²SCAN": -8.5, "r²SCAN+rVV10": -8.4, "PBEsol": -8.6, "RPBE": -8.1}]}]}